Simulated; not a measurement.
{"reaction": "InCl3 + HI → InCl2I + HCl", "what": "Protolysis in the gas: the I of HI takes the place of Cl on In, and that leaves with its H.", "about": "One reaction of two uncharged molecules in the gas. The first is a precursor for atomic layer or chemical vapour deposition, a fragment of one or the product of its earlier exchanges, and the other a co-reactant, etchant, by-product or radical that it may meet. Such reactions run where doses overlap, and are only analogues of those on a surface. The reaction was listed by rule, so the same pair may react faster in another way, and its molecules may never have been made. Each is taken as a monomer, though some, such as BH3 and many of Al's, dimerise. Formulas show which atoms are joined, and no multiple bonds.", "method": {"program": "PySCF 2.15.1, in Gaussian basis sets with density fitting. Elements beyond Kr have scalar-relativistic core potentials, and lighter ones no relativity.", "search": "The learned potential OrbMol-v2 searched each molecule's shapes, conformers and spins. It sought the path from random guesses with the bonds half made, and by drawing the free molecules together, and followed each saddle down on both sides. Isomers of one complex are taken to interconvert freely.", "structures": "The lowest few forms of each molecule and the lowest path's saddles were relaxed in ωB97X-D3(BJ), in def2-TZVP with def2-SVP on C and H. So were that path's intermediates, and the reactants' complex and the deepest one where the potential binds them by over 34 kJ/mol, in one whole spin. That functional also gave the harmonic vibrations (by finite differences), the dipoles, the Mayer bond orders and the Hirshfeld charges, whose free atoms are spherical, spin-restricted Hartree–Fock ones.", "energies": "Single points on those structures in def2-TZVPD, with no counterpoise correction. ωB97M-V is the main method, and each molecule has the spin that is lowest in it. Open shells are unrestricted, and so is a singlet saddle, pair's complex or molecule with a partly filled d shell, where ωB97X-D3(BJ) finds that lower. Those states were tested for stability only in that functional, from which the others start. The d⁰ molecules of Cr, Ru and Os were tested too, unless a doubt says otherwise, but are taken as open shells only where all four functionals prefer that by 8 kJ/mol or more, since exact exchange favours it. Other singlet molecules are restricted and untested. r²SCAN has no exact exchange, and usually puts barriers too low. Spin–orbit coupling is left out, but for the levels of free O, OH and halogen atoms, which are from separate first-order PBE0 runs in our DFT code.", "CCSD(T)": "On restricted Hartree–Fock orbitals with a frozen core, in def2-TZVPP, plus MP2's change on going to def2-QZVPP. It isn't extrapolated to a complete basis. Transition metals' outer s and p shells, and the d shells of Ga to Br and In to I, are correlated in these valence bases with no counterpoise correction, which overbinds their saddles and complexes (by up to 26 kJ/mol, or 39%, in a few tests in MP2).", "thermal_terms": "Ideal gases at 1 bar, of rigid rotors with unscaled harmonic vibrations, each in one conformer. The entropy of modes under about 100 cm⁻¹ is damped by Grimme's formula. All the methods share these terms.", "rates": "Transition-state theory from the free reactants over each saddle, with Eckart's tunnelling. That is in series with their meeting, as hard spheres 5 Å across, and with the products' parting, by detailed balance with such a meeting (or for a single product, with its falling apart at kT/h). They're forward rates, in the limit of high pressure, with any complex in a steady state. An error of 10 kJ/mol changes one eightfold at 300 °C. The shared entropies' error can be tenfold too, and isn't in the spread."}, "known_errors": ["Against measurements on small molecules, ωB97M-V missed three of our five marks. Its reaction enthalpies are off by 7 kJ/mol on average (8%) in 27 cases with no transition metal, which passed, and by 20 (24%) in 14 with one, which missed. Its 16 rates of abstraction are off threefold on average, which passed. Its 12 other rates are off twentyfold, and their changes between like cases by 106%, which missed. The worst are its only two of transition metals: Ti(NMe2)4 with NH3 is ten million times too slow, for no known reason, and Fe(CO)4 with H2, which changes spin, 20,000 times too fast. Its 20 activation energies are off by 7 kJ/mol (42%), which missed. In that order CCSD(T), which lacks that Ti case, is off by 6%, 16%, elevenfold, eightfold and 21%. Four more cases have no calculated rate. Nearly all the rates are of silanes and germanes, and none is of Mo, W, Ru, Rh or Ir, nor of an exchange between centres, a silylation, an addition to an oxo or a transfer of O.", "In 47 random cases with a rate, most of them small, a separate search from other random starts gave one over ten times higher in 1 (2%), by 300,000 times, and over ten times lower in 2.", "DFT refines only the potential's lowest saddle for a stage, unless that fails. "], "molecules": {"InCl3": {"spin": "singlet", "reacting_bonds": ["In–Cl 2.28 Å, order 1.06"], "charges_e": ["In +0.67"], "dipole_D": 0.01, "symmetry_number": 6}, "HI": {"spin": "singlet", "reacting_bonds": ["H–I 1.61 Å, order 0.99"], "dipole_D": 0.51, "symmetry_number": 1}, "InCl2I": {"spin": "singlet", "reacting_bonds": ["In–I 2.58 Å, order 1.14"], "charges_e": ["In +0.58"], "dipole_D": 1.42, "symmetry_number": 2}, "HCl": {"spin": "singlet", "reacting_bonds": ["H–Cl 1.28 Å, order 0.99"], "dipole_D": 1.26, "symmetry_number": 1}}, "reaction_enthalpy_at_298_K_kJ_mol": {"ωB97M-V": -29.1, "PW6B95-D3(BJ)": -32.5, "PBE0-D3(BJ)": -33.4, "r²SCAN-D4": -30.2, "CCSD(T)": -33.1, "range": "4.3 kJ/mol, 14% of their mean size", "signs": "agree"}, "of_which_zero_point_kJ_mol": 2.3, "reaction_entropy_at_298_K_J_mol_K": 5.7, "ωB97M-V_reaction_free_energy_at_1_bar_kJ_mol": {"100 °C": -31.1, "200 °C": -31.5, "300 °C": -31.9, "400 °C": -32.2}, "paths": [{"whole_spin": "singlet", "tries": 192, "path": "The lowest found. A lower one may exist.", "stages": [{"saddle_between": "the reactants' complex and the products' complex, by descents in DFT", "imaginary_mode_cm-1": "540i", "enthalpy_over_the_free_reactants_at_298_K_kJ_mol": {"ωB97M-V": -11.3, "PW6B95-D3(BJ)": -18.9, "PBE0-D3(BJ)": -30.0, "r²SCAN-D4": -34.7, "CCSD(T)": -19.6, "range": "23.4 kJ/mol, 102% of their mean size", "signs": "agree"}, "of_which_zero_point_kJ_mol": -1.7, "entropy_at_298_K_J_mol_K": -138.9, "parting": ["In–Cl 2.44 Å, order 0.68", "H–I 1.79 Å, order 0.62"], "forming": ["In–I 2.80 Å, order 0.59", "H–Cl 1.73 Å, order 0.30"], "charge_on_the_first_reactants_atoms_e": -0.13, "structure_Å": "In 0.00 0.00 0.00; Cl -0.47 -1.09 -1.96; Cl 0.66 2.33 -0.36; Cl 1.17 -0.98 1.71; I -2.27 1.31 0.97; H -0.92 2.31 0.34"}], "lowest_complexes_found": [{"what": "the products' complex", "enthalpy_over_the_free_reactants_at_298_K_kJ_mol": {"ωB97M-V": -59.3, "PW6B95-D3(BJ)": -58.4, "PBE0-D3(BJ)": -62.7, "r²SCAN-D4": -61.2, "range": "4.3 kJ/mol, 7% of their mean size", "signs": "agree"}, "entropy_at_298_K_J_mol_K": -110.4, "parting": ["In–Cl 2.78 Å, order 0.30", "H–I 4.68 Å, order 0.00"], "forming": ["In–I 2.59 Å, order 1.11", "H–Cl 1.29 Å, order 0.93"], "charge_on_the_first_reactants_atoms_e": -0.02}, {"what": "the reactants' complex", "enthalpy_over_the_free_reactants_at_298_K_kJ_mol": {"ωB97M-V": -32.7, "PW6B95-D3(BJ)": -31.3, "PBE0-D3(BJ)": -34.9, "r²SCAN-D4": -34.3, "range": "3.6 kJ/mol, 11% of their mean size", "signs": "agree"}, "entropy_at_298_K_J_mol_K": -103.5, "parting": ["In–Cl 2.31 Å, order 0.98", "H–I 1.61 Å, order 0.96"], "forming": ["In–I 2.94 Å, order 0.37", "H–Cl 3.15 Å, order 0.00"], "charge_on_the_first_reactants_atoms_e": -0.29}]}], "rates": {"°C": [100, 200, 300, 400], "log10_rate_constant_cm3_per_molecule_and_s": {"ωB97M-V": [-12.1, -12.3, -12.4, -12.4], "PW6B95-D3(BJ)": [-11.1, -11.5, -11.7, -11.9], "PBE0-D3(BJ)": [-9.9, -10.3, -10.7, -11.0], "r²SCAN-D4": [-9.7, -10.0, -10.3, -10.7], "CCSD(T)": [-11.0, -11.4, -11.7, -11.8], "range": [2.4, 2.3, 2.1, 1.7]}, "ωB97M-V_log10_chance_per_collision": [-2.5, -2.8, -2.9, -3.0], "ωB97M-V_limited_at_300_°C_by": "a saddle", "ωB97M-V_tunnelling_factor_at_the_highest_saddle": [1.0, 1.0, 1.0, 1.0]}, "doubts": ["Some of these results are doubtful; see the notes after them."], "notes_on_the_results": {"doubts": ["Its highest saddle lies below the free reactants in electronic energy, where transition-state theory overstates the rate. No barrier was sought on the way into the complex before it."]}, "run_times": ["search over shapes, conformers and spins, with the learned potential OrbMol-v2, 4 runs (2 to 4 atoms): 7 to 14 s each on 4 vCPUs (AMD EPYC, Intel Xeon).", "ωB97X-D3(BJ) relaxations and vibrations, and single points in four functionals, in PySCF, 2 runs (4 atoms): 74 to 94 s each on 8 vCPUs (AMD EPYC).", "ωB97X-D3(BJ) relaxations and vibrations, and single points in four functionals, in PySCF, 2 runs (2 atoms): 8 to 11 s each on 4 vCPUs (AMD EPYC).", "search for a reaction's path, with the learned potential OrbMol-v2, 2 runs (6 atoms): 104 to 189 s each on 16 vCPUs (AMD EPYC).", "ωB97X-D3(BJ) saddle search and vibrations, and single points in four functionals, in PySCF (6 atoms): 769 s on 8 vCPUs (AMD EPYC).", "ωB97X-D3(BJ) relaxation of a complex, its vibrations, and single points in four functionals, in PySCF, 2 runs (6 atoms): 324 to 338 s each on 8 vCPUs (AMD EPYC).", "CCSD(T) in a triple-zeta basis, and MP2 in that and a quadruple-zeta one, in PySCF, 3 runs (4 to 6 atoms): 119 to 724 s each on 8 vCPUs (AMD EPYC).", "CCSD(T) in a triple-zeta basis, and MP2 in that and a quadruple-zeta one, in PySCF, 2 runs (2 atoms): 4 to 5 s each on 4 vCPUs (AMD EPYC)."]}